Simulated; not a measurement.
{"material": "Pnma NdBO₃(101) on Fm-3m PbSe(100)", "family": "junctions of semiconductors and insulators", "design": {"substrate": "PbSe", "film": "NdBO3", "fit": 1}, "method": "One abrupt interface between two stoichiometric slabs in vacuum, at 0 K, with the film strained to the substrate. Indices are on the axes of each space group's standard setting. Each crystal was relaxed beforehand in r²SCAN+rVV10 in VASP. The learned potential PET-MAD ranked its faces and endings, and with D3 chose the arrangement, and but for magnetic metals and some other magnets set the film's thinning and inner displacements and each slab's far face, which DFT holds as they are. r²SCAN+rVV10 in our DFT code (PAW, 480 eV, dipole correction) relaxed up to 6 Å on each side of the interface, and the same atoms of each slab alone, for up to three pairs of endings. The values are those of the pair with the highest work of separation less the cost of its two cuts, which is the potential's less what the bare slabs gain in DFT. Band edges are those of the unstrained bulk crystals in HSE06, plus any spin–orbit shift, lined up by the atoms' potentials in each slab's middle, and followed to the interface along any field there. The spin–orbit shifts of PbSe are HSE06's own, on that build. They're how far the whole zone's edges move, against the mean potential, when the coupling is turned on. The spin–orbit shifts of NdBO₃ are from r²SCAN in VASP.", "check_against_measurements": {"summary": "The valence offsets were compared with published measurements on 103 pairs, whatever face was measured, and the conduction offsets on 40, many of them derived from measured gaps. They were 0.91 and 0.93 eV off (root mean square). Half of the valence offsets were within 0.38 eV, but 19 missed by over 1 eV, and the worst by 3.9 eV. Sorted afterwards, those with a face that is said to be made neutral by a partly filled plane, or with a warning of a field, did no better than predicting no change, and those with a gap of over 6 eV were about 1.2 eV off. The work and the dipole are unchecked. About a fifth of the library was added after this comparison: most of its magnets, ordered alloys and semimetals, every crystal of over 24 atoms, and those with Pr, Nd or a noble gas.", "properties": {"valence offset": {"bar": "missed, with a mean error in a change of 0.92 eV, against a bar of 0.35 and 1.76 for predicting no change", "least_change_taken_as_resolved": "0.95 eV"}, "conduction offset": {"bar": "missed, with a mean error in a change of 0.70 eV, against a bar of 0.35 and 1.42 for predicting no change", "least_change_taken_as_resolved": "0.95 eV"}}}, "known_limit": "Our DFT code often warns that a k-mesh, which is shifted off Γ, lacks the crystal's symmetry. For 107 bulk crystals with that warning, the HSE06 gaps were within 0.1 eV of VASP's. Its effect on the slabs is untested.", "warnings": ["The 4f electrons of Nd are held in the core, as for a trivalent atom, by pslibrary's PAW files with an added f projector that was set by agreement with VASP.", "In real NdBO₃, 4f levels can lie inside this gap, which may then be narrower by half an eV or more, and neither code has them.", "Nothing tests how far the two crystals would react in time, or whether this interface could be grown. Other faces, endings or oxygen contents can give very different values."], "caution": "Some of these results are doubtful; see the notes after them.", "substrate": {"formula": "PbSe", "space_group": "Fm-3m", "lattice_lengths_A": [6.145, 6.145, 6.145], "face": "(100)", "cells_in_the_ending": 1, "outer_planes_before_relaxing": "PbSe, PbSe at 3.1 Å", "on_the_relaxed_bare_face": "each element's outermost atom lies at a depth of 0.0 Å for Se and 0.1 Å for Pb", "hse06_gap_eV": 0.15, "r2scan_rvv10_gap_without_spin_orbit_coupling_eV": 0.57, "spin_orbit_coupling_included": true, "bare_ionisation_energy_eV": 4.53, "bare_electron_affinity_eV": 4.37}, "film": {"formula": "NdBO3", "space_group": "Pnma", "lattice_lengths_A": [5.695, 5.04, 8.076], "face": "(101)", "cells_in_the_ending": 1, "outer_planes_before_relaxing": "O₂, NdB at 0.4 Å, NdO₂ at 0.9 Å, BO at 1.2 Å", "on_the_relaxed_bare_face": "each element's outermost atom lies at a depth of 0.0 Å for O, 0.4 Å for B and 0.5 Å for Nd", "note": "The lattice lengths are the unstrained crystal's, and the bare levels the strained film's.", "hse06_gap_eV": 6.42, "r2scan_rvv10_gap_without_spin_orbit_coupling_eV": 5.26, "spin_orbit_coupling_included": true, "bare_ionisation_energy_eV": 6.81, "bare_electron_affinity_eV": 0.39}, "fit": "2 cells of NdBO₃(101) on 5 of PbSe(100), with [010] along [01-3], in 94.4 Å² and 240 atoms; the film is strained by −1.7% and −3.6% in the plane and +3.2% along its normal", "values": {"valence_offset_eV": -3.07, "conduction_offset_eV": 3.19, "work_of_separation_J_per_m2": 0.55, "shortest_distance_across_A": 2.35, "interface_dipole_eV": -0.79, "alignment": "straddling (type I), with the lower conduction edge in PbSe and the higher valence edge in PbSe"}, "standard_errors": {}, "definitions": {"valence_offset_eV": "The film's valence edge less the substrate's.", "conduction_offset_eV": "The film's conduction edge less the substrate's.", "work_of_separation_J_per_m2": "The energy to part the interface into two relaxed slabs, with the film still strained.", "shortest_distance_across_A": "The shortest distance between an atom of the substrate and one of the film.", "interface_dipole_eV": "How far joining raises the film's levels against the substrate's, from where a common vacuum level puts them."}, "search": ["the learned potential PET-MAD, with D3's dispersion, relaxed 32 placings, and has a work of separation of 0.55 J/m² for this one", "PbSe ends, before relaxing and in one cell of its face, in PbSe, PbSe at 3.1 Å", "NdBO₃ ends, before relaxing and in one cell of its face, in O₂, NdB at 0.4 Å, NdO₂ at 0.9 Å, BO at 1.2 Å", "the potential has no spin, and was given La in place of Nd"], "other_endings": [], "bonding": "shortest distance across 2.35 Å (O–Pb, the film's atom first); contacts within 1.17 times their covalent radii and 0.7 Å of both atoms' shortest: O–Pb 1.1 per nm² at 2.35 Å, Nd–Se 2.1 per nm² at 3.06–3.41 Å, Nd–Pb 2.1 per nm² at 3.98–4.02 Å", "structure": {"cell_A": [[4.345, 8.69, 0.0], [-8.69, 4.345, 0.0], [0.0, 0.0, 56.0]], "symbols": "Pb Se Pb Se Pb Se Pb Se Pb Se Pb Se Pb Se Pb Se Pb Se Pb Se Pb Se Pb Se Pb Se Pb Se Pb Se Pb Se Pb Se Pb Se Pb Se Pb Se Pb Se Pb Se Pb Se Pb Se Pb Se Pb Se Pb Se Pb Se Pb Se Pb Se Pb Se Pb Se Pb Se Pb Se Pb Se Pb Se Pb Se Pb Se Pb Se Pb Se O O Nd B O O Nd O B O O B O Nd O O B Nd O O O O Nd B O O Nd O B O O B O Nd O O B Nd O O O O Nd B O O Nd O B O O B O Nd O O B Nd O O O O Nd B O O Nd O B O O B O Nd O O B Nd O O O O Nd B O O Nd O B O O B O Nd O O B Nd O O O O Nd B O O Nd O B O O B O Nd O O B Nd O O O O Nd B O O Nd O B O O B O Nd O O B Nd O O O O Nd B O O Nd O B O O B O Nd O O B Nd O O", "substrate_atoms": 80, "positions_from_the_learned_potential_A": [[-2.18, 6.52, 6.6], [-4.35, 4.34, 6.58], [-4.35, 4.34, 9.47], [-2.18, 6.51, 9.48], [-2.17, 6.52, 12.68], [-4.35, 4.35, 12.68], [-4.35, 4.35, 15.75], [-2.17, 6.52, 15.75], [-2.17, 6.52, 18.83], [-4.35, 4.35, 18.83], [-4.35, 4.35, 21.9], [-2.17, 6.52, 21.9], [-2.19, 6.5, 25.19], [-4.3, 4.33, 24.97], [-4.34, 4.35, 28.26], [-2.06, 6.54, 28.14], [-2.18, 10.86, 6.6], [-4.35, 8.68, 6.58], [-4.35, 8.69, 9.47], [-2.18, 10.86, 9.48], [-2.17, 10.86, 12.68], [-4.35, 8.69, 12.68], [-4.35, 8.69, 15.75], [-2.17, 10.86, 15.75], [-2.17, 10.86, 18.83], [-4.35, 8.69, 18.83], [-4.35, 8.69, 21.9], [-2.17, 10.86, 21.9], [-2.16, 10.94, 25.11], [-4.34, 8.71, 25.18], [-4.48, 8.7, 28.02], [-2.17, 10.91, 28.08], [-6.52, 6.52, 6.6], [-4.35, 13.03, 6.58], [4.34, 8.69, 9.47], [-6.52, 6.51, 9.48], [-6.52, 6.52, 12.68], [0.0, 0.0, 12.68], [0.0, 0.0, 15.75], [-6.52, 6.52, 15.75], [-6.52, 6.52, 18.83], [0.0, 0.0, 18.83], [0.0, 0.0, 21.9], [-6.52, 6.52, 21.9], [-6.45, 6.44, 25.05], [-0.0, 0.0, 24.97], [-4.34, 13.0, 28.01], [-6.44, 6.46, 27.92], [2.17, 6.52, 6.6], [-0.0, 4.34, 6.58], [-0.0, 4.34, 9.47], [2.17, 6.51, 9.48], [2.17, 6.52, 12.68], [0.0, 4.35, 12.68], [0.0, 4.35, 15.75], [2.17, 6.52, 15.75], [2.17, 6.52, 18.83], [0.0, 4.35, 18.83], [0.0, 4.35, 21.9], [2.17, 6.52, 21.9], [2.16, 6.57, 25.04], [0.01, 4.33, 25.07], [0.1, 4.3, 27.89], [2.13, 6.56, 27.94], [-2.18, 2.17, 6.6], [-0.0, 8.68, 6.58], [-0.0, 8.69, 9.47], [-2.18, 2.17, 9.48], [-2.17, 2.17, 12.68], [0.0, 8.69, 12.68], [0.0, 8.69, 15.75], [-2.17, 2.17, 15.75], [-2.17, 2.17, 18.83], [0.0, 8.69, 18.83], [0.0, 8.69, 21.9], [-2.17, 2.17, 21.9], [-2.18, 2.18, 25.01], [-0.01, 8.72, 25.14], [-0.17, 8.82, 28.04], [-2.1, 2.19, 28.06], [-3.23, 1.67, 49.39], [-2.21, 3.82, 49.42], [0.22, 3.98, 48.82], [-2.29, 2.55, 49.0], [-6.17, 8.5, 48.25], [-6.98, 6.33, 48.63], [-3.08, 5.65, 48.21], [-1.29, 2.08, 48.14], [-6.04, 7.15, 48.13], [-4.71, 3.76, 47.68], [-5.04, 6.66, 47.29], [-3.87, 3.34, 46.68], [0.06, 4.12, 46.47], [-6.7, 4.77, 46.62], [-3.9, 2.05, 46.25], [-2.89, 4.16, 46.22], [1.11, 3.6, 45.74], [-1.4, 2.13, 45.67], [2.06, 4.42, 45.23], [1.09, 2.3, 45.38], [-6.15, 3.23, 44.5], [-5.14, 5.33, 44.5], [-2.71, 5.51, 44.12], [-5.18, 4.06, 44.02], [-0.31, 5.63, 43.55], [-1.12, 3.45, 43.64], [-6.08, 7.22, 43.28], [-4.17, 3.6, 43.21], [-0.21, 4.33, 43.17], [-7.67, 5.21, 42.66], [0.68, 3.94, 42.22], [-6.78, 4.82, 41.71], [-2.82, 5.56, 41.67], [-0.91, 1.93, 41.61], [-6.68, 3.52, 41.33], [-5.86, 5.69, 41.25], [-1.8, 5.12, 40.89], [-4.29, 3.63, 40.81], [-0.87, 5.97, 40.38], [-1.74, 3.84, 40.46], [-0.31, 0.28, 39.69], [0.56, 2.41, 39.62], [-5.58, 6.96, 39.27], [-8.08, 5.48, 39.19], [-3.19, 7.07, 38.74], [-4.01, 4.9, 38.83], [-0.27, 4.31, 38.47], [-7.05, 5.04, 38.41], [-3.1, 5.77, 38.37], [-1.87, 2.31, 37.86], [-2.2, 5.38, 37.41], [-0.97, 1.92, 36.9], [-5.7, 7.0, 36.86], [-3.79, 3.38, 36.8], [-0.87, 0.62, 36.53], [-0.06, 2.79, 36.44], [-4.7, 6.53, 36.07], [-7.18, 5.08, 35.95], [-3.73, 7.35, 35.58], [-4.72, 5.26, 35.61], [-3.24, 1.83, 34.81], [-2.26, 3.94, 34.73], [0.21, 4.12, 34.4], [-2.28, 2.65, 34.31], [-6.0, 8.55, 33.87], [-7.02, 6.44, 33.9], [-3.21, 5.85, 33.61], [-1.26, 2.15, 33.56], [-6.03, 7.25, 33.45], [-4.75, 3.96, 32.9], [-5.16, 6.83, 32.48], [-4.33, 3.57, 31.62], [-0.05, 4.24, 31.86], [-6.74, 4.94, 31.79], [-3.71, 2.37, 31.55], [-4.68, 4.37, 30.58], [1.02, 3.7, 31.15], [-1.46, 2.18, 31.11], [2.02, 4.51, 30.77], [0.92, 2.41, 30.8], [-1.06, 6.01, 49.39], [-0.03, 8.17, 49.42], [2.39, 8.33, 48.82], [-0.12, 6.89, 49.0], [-3.99, 12.84, 48.25], [-4.8, 10.67, 48.63], [-0.91, 10.0, 48.21], [0.88, 6.43, 48.14], [-3.86, 11.49, 48.13], [-2.54, 8.1, 47.68], [-2.86, 11.0, 47.29], [-1.69, 7.68, 46.68], [2.23, 8.46, 46.47], [-4.53, 9.12, 46.62], [-1.73, 6.4, 46.25], [-0.72, 8.5, 46.22], [3.28, 7.94, 45.74], [0.77, 6.48, 45.67], [-0.11, 0.07, 45.23], [3.26, 6.64, 45.38], [-3.97, 7.58, 44.5], [-2.97, 9.68, 44.5], [-0.53, 9.86, 44.12], [-3.01, 8.41, 44.02], [-2.48, 1.29, 43.55], [1.05, 7.8, 43.64], [-3.91, 11.56, 43.28], [-1.99, 7.94, 43.21], [1.96, 8.68, 43.17], [-5.5, 9.56, 42.66], [2.86, 8.28, 42.22], [-4.6, 9.16, 41.71], [-0.64, 9.9, 41.67], [1.27, 6.28, 41.61], [-4.51, 7.86, 41.33], [-3.69, 10.04, 41.25], [0.38, 9.46, 40.89], [-2.12, 7.98, 40.81], [-3.04, 1.63, 40.38], [0.43, 8.18, 40.46], [1.86, 4.62, 39.69], [2.74, 6.76, 39.62], [-3.41, 11.31, 39.27], [-5.9, 9.82, 39.19], [-5.37, 2.73, 38.74], [-1.84, 9.24, 38.83], [1.9, 8.66, 38.47], [-4.88, 9.39, 38.41], [-0.92, 10.12, 38.37], [0.31, 6.65, 37.86], [-0.03, 9.73, 37.41], [1.2, 6.26, 36.9], [-3.53, 11.35, 36.86], [-1.62, 7.72, 36.8], [1.3, 4.96, 36.53], [2.12, 7.14, 36.44], [-2.52, 10.88, 36.05], [-4.99, 9.44, 35.98], [-5.9, 3.01, 35.56], [-2.54, 9.6, 35.59], [-1.06, 6.19, 34.82], [-0.07, 8.29, 34.72], [2.41, 8.45, 34.39], [-0.11, 7.01, 34.3], [-8.16, 4.21, 33.79], [-4.75, 10.77, 33.91], [-0.93, 10.16, 33.47], [0.9, 6.49, 33.52], [-3.79, 11.6, 33.41], [-2.63, 8.25, 32.91], [-2.92, 11.16, 32.44], [-1.72, 7.73, 32.0], [2.21, 8.62, 31.88], [-4.61, 9.23, 31.96], [-1.73, 6.39, 31.76], [-0.73, 8.53, 31.53], [3.21, 8.04, 31.13], [0.66, 6.56, 31.11], [-0.19, 0.16, 30.56], [3.16, 6.72, 30.94]], "relaxed_positions_A": [[-2.18, 6.52, 6.6], [-4.35, 4.34, 6.58], [-4.35, 4.34, 9.47], [-2.18, 6.51, 9.48], [-2.17, 6.52, 12.68], [-4.35, 4.35, 12.68], [-4.35, 4.35, 15.75], [-2.17, 6.52, 15.75], [-2.17, 6.52, 18.83], [-4.35, 4.35, 18.83], [-4.35, 4.35, 21.9], [-2.17, 6.52, 21.9], [-2.23, 6.51, 25.16], [-4.34, 4.34, 24.96], [-4.41, 4.31, 28.26], [-2.15, 6.56, 28.14], [-2.18, 10.86, 6.6], [-4.35, 8.68, 6.58], [-4.35, 8.69, 9.47], [-2.18, 10.86, 9.48], [-2.17, 10.86, 12.68], [-4.35, 8.69, 12.68], [-4.35, 8.69, 15.75], [-2.17, 10.86, 15.75], [-2.17, 10.86, 18.83], [-4.35, 8.69, 18.83], [-4.35, 8.69, 21.9], [-2.17, 10.86, 21.9], [-2.2, 10.93, 25.1], [-4.38, 8.73, 25.14], [-4.5, 8.68, 28.01], [-2.23, 10.89, 28.11], [-6.52, 6.52, 6.6], [-4.35, 13.03, 6.58], [4.34, 8.69, 9.47], [-6.52, 6.51, 9.48], [-6.52, 6.52, 12.68], [0.0, 0.0, 12.68], [0.0, 0.0, 15.75], [-6.52, 6.52, 15.75], [-6.52, 6.52, 18.83], [0.0, 0.0, 18.83], [0.0, 0.0, 21.9], [-6.52, 6.52, 21.9], [-6.48, 6.45, 25.03], [-0.04, 0.02, 24.97], [-4.36, 12.99, 28.02], [-6.49, 6.49, 27.92], [2.17, 6.52, 6.6], [-0.0, 4.34, 6.58], [-0.0, 4.34, 9.47], [2.17, 6.51, 9.48], [2.17, 6.52, 12.68], [0.0, 4.35, 12.68], [0.0, 4.35, 15.75], [2.17, 6.52, 15.75], [2.17, 6.52, 18.83], [0.0, 4.35, 18.83], [0.0, 4.35, 21.9], [2.17, 6.52, 21.9], [2.13, 6.58, 25.04], [-0.02, 4.35, 25.05], [0.04, 4.3, 27.87], [2.05, 6.59, 28.01], [-2.18, 2.17, 6.6], [-0.0, 8.68, 6.58], [-0.0, 8.69, 9.47], [-2.18, 2.17, 9.48], [-2.17, 2.17, 12.68], [0.0, 8.69, 12.68], [0.0, 8.69, 15.75], [-2.17, 2.17, 15.75], [-2.17, 2.17, 18.83], [0.0, 8.69, 18.83], [0.0, 8.69, 21.9], [-2.17, 2.17, 21.9], [-2.21, 2.18, 25.0], [-0.04, 8.73, 25.09], [-0.18, 8.78, 28.01], [-2.13, 2.2, 28.16], [-3.23, 1.69, 49.23], [-2.21, 3.84, 49.26], [0.22, 4.0, 48.65], [-2.29, 2.57, 48.83], [-6.17, 8.52, 48.08], [-6.98, 6.35, 48.46], [-3.08, 5.67, 48.04], [-1.29, 2.1, 47.97], [-6.04, 7.17, 47.96], [-4.71, 3.78, 47.51], [-5.04, 6.68, 47.12], [-3.87, 3.36, 46.52], [0.06, 4.14, 46.31], [-6.7, 4.79, 46.45], [-3.9, 2.07, 46.09], [-2.89, 4.18, 46.05], [1.11, 3.62, 45.58], [-1.4, 2.15, 45.5], [2.06, 4.43, 45.06], [1.09, 2.32, 45.21], [-6.15, 3.25, 44.33], [-5.15, 5.35, 44.33], [-2.71, 5.53, 43.95], [-5.18, 4.08, 43.86], [-0.31, 5.65, 43.38], [-1.12, 3.47, 43.47], [-6.08, 7.24, 43.11], [-4.17, 3.62, 43.04], [-0.21, 4.35, 43.01], [-7.67, 5.23, 42.49], [0.68, 3.96, 42.05], [-6.78, 4.84, 41.54], [-2.82, 5.58, 41.5], [-0.91, 1.95, 41.44], [-6.68, 3.54, 41.17], [-5.86, 5.71, 41.08], [-1.8, 5.14, 40.72], [-4.29, 3.65, 40.64], [-0.87, 5.99, 40.21], [-1.75, 3.86, 40.29], [-0.31, 0.29, 39.52], [0.56, 2.43, 39.46], [-5.58, 6.98, 39.1], [-8.08, 5.5, 39.02], [-3.19, 7.09, 38.57], [-4.01, 4.91, 38.66], [-0.28, 4.33, 38.3], [-7.05, 5.06, 38.24], [-3.1, 5.79, 38.2], [-1.87, 2.33, 37.69], [-2.2, 5.4, 37.25], [-0.97, 1.93, 36.74], [-5.7, 7.02, 36.7], [-3.79, 3.39, 36.63], [-0.88, 0.63, 36.36], [-0.06, 2.81, 36.27], [-4.69, 6.54, 35.94], [-7.17, 5.08, 35.84], [-3.71, 7.37, 35.45], [-4.71, 5.26, 35.51], [-3.23, 1.84, 34.71], [-2.24, 3.96, 34.59], [0.2, 4.12, 34.31], [-2.27, 2.66, 34.2], [-6.01, 8.54, 33.86], [-7.02, 6.44, 33.86], [-3.18, 5.87, 33.56], [-1.21, 2.13, 33.51], [-6.02, 7.24, 33.44], [-4.71, 4.0, 32.89], [-5.12, 6.82, 32.5], [-4.33, 3.58, 31.61], [-0.07, 4.23, 31.82], [-6.74, 4.93, 31.86], [-3.64, 2.42, 31.55], [-4.83, 4.31, 30.57], [1.04, 3.68, 31.17], [-1.4, 2.11, 31.13], [2.07, 4.49, 30.87], [0.96, 2.37, 30.85], [-1.06, 6.03, 49.23], [-0.03, 8.19, 49.26], [2.39, 8.35, 48.65], [-0.12, 6.91, 48.83], [-3.99, 12.86, 48.08], [-4.8, 10.69, 48.46], [-0.91, 10.02, 48.04], [0.88, 6.45, 47.97], [-3.86, 11.51, 47.96], [-2.54, 8.12, 47.51], [-2.86, 11.02, 47.12], [-1.69, 7.7, 46.52], [2.23, 8.48, 46.31], [-4.53, 9.14, 46.45], [-1.73, 6.42, 46.09], [-0.72, 8.52, 46.05], [3.28, 7.96, 45.58], [0.77, 6.5, 45.5], [-0.11, 0.09, 45.06], [3.26, 6.66, 45.21], [-3.97, 7.6, 44.33], [-2.97, 9.7, 44.33], [-0.53, 9.88, 43.95], [-3.01, 8.43, 43.86], [-2.48, 1.3, 43.38], [1.05, 7.82, 43.47], [-3.91, 11.58, 43.11], [-2.0, 7.96, 43.04], [1.96, 8.7, 43.01], [-5.5, 9.57, 42.49], [2.86, 8.3, 42.05], [-4.6, 9.18, 41.54], [-0.65, 9.92, 41.5], [1.27, 6.3, 41.44], [-4.51, 7.88, 41.17], [-3.69, 10.06, 41.08], [0.38, 9.48, 40.72], [-2.12, 8.0, 40.64], [-3.04, 1.65, 40.21], [0.43, 8.2, 40.29], [1.86, 4.64, 39.52], [2.74, 6.78, 39.46], [-3.41, 11.33, 39.1], [-5.9, 9.84, 39.02], [-5.37, 2.75, 38.57], [-1.84, 9.26, 38.66], [1.9, 8.68, 38.3], [-4.88, 9.4, 38.24], [-0.92, 10.14, 38.2], [0.31, 6.67, 37.69], [-0.03, 9.75, 37.25], [1.2, 6.28, 36.74], [-3.53, 11.37, 36.7], [-1.62, 7.74, 36.63], [1.3, 4.98, 36.36], [2.11, 7.16, 36.27], [-2.5, 10.88, 35.91], [-4.99, 9.45, 35.88], [-5.88, 3.03, 35.46], [-2.53, 9.6, 35.47], [-1.05, 6.2, 34.75], [-0.06, 8.3, 34.61], [2.41, 8.47, 34.31], [-0.08, 7.0, 34.23], [-8.16, 4.21, 33.78], [-4.78, 10.78, 33.88], [-0.89, 10.17, 33.36], [0.95, 6.46, 33.5], [-3.79, 11.59, 33.41], [-2.62, 8.28, 32.82], [-2.89, 11.15, 32.48], [-1.67, 7.72, 31.96], [2.22, 8.6, 31.86], [-4.62, 9.24, 32.04], [-1.68, 6.37, 31.75], [-0.64, 8.5, 31.54], [3.25, 8.0, 31.15], [0.73, 6.52, 31.15], [-0.13, 0.13, 30.63], [3.2, 6.69, 30.96]], "largest_force_eV_per_A": 0.078}, "notes_on_the_results": {"warnings": ["Spin–orbit coupling may close or invert PbSe's gap, so its edges may be out by a few tenths of an eV.", "The joined cell has rearranged, moving an atom of O in NdBO₃ by 2.1 Å, and another search could end elsewhere.", "The comparison with measurements had no search of the whole zone, and took every spin–orbit shift from r²SCAN, so it doesn't test how the edges of PbSe are found here."]}, "run_times": ["structure search with the learned potential PET-MAD and D3 (240 atoms): 754 s on 16 vCPUs (AMD EPYC).", "r²SCAN+rVV10 potentials and edges of a bulk crystal in our DFT code, 2 runs (2 to 20 atoms): 4 to 11 s each on 16 vCPUs (AMD EPYC, Intel Xeon).", "HSE06 band edges of a bulk crystal in our DFT code (2 atoms): 6 s on 16 vCPUs (AMD EPYC).", "HSE06 band edges of a bulk crystal in our DFT code (20 atoms): 146 s on 16 vCPUs (AMD EPYC).", "r²SCAN+rVV10 relaxation of a slab in our DFT code, 3 runs (80 to 240 atoms): 41 to 1,180 s each on 16 vCPUs (AMD EPYC, Intel Xeon).", "r²SCAN+rVV10 single point of a slab in our DFT code, 3 runs (80 to 240 atoms): 24 to 336 s each on 16 vCPUs (AMD EPYC).", "HSE06 band edges of PbSe, at listed points and over the zone, in our DFT code (2 atoms): 9 s on 16 vCPUs (Intel Xeon).", "HSE06 band edges of PbSe over the zone, without and with spin–orbit coupling, each started from r²SCAN, in our DFT code (2 atoms): 41 s on 16 vCPUs (Intel Xeon).", "HSE06 band edges of NdBO₃, at listed points and over the zone, in our DFT code (20 atoms): 13 s on 16 vCPUs (AMD EPYC)."]}